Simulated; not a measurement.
{"material": "Pm-3m VRh₃(110) on I4₁/amd HfSiO₄(101)", "family": "metals on semiconductors and insulators", "design": {"substrate": "HfSiO4", "film": "VRh3", "fit": 1}, "method": "One abrupt interface between two stoichiometric slabs in vacuum, at 0 K, with the film strained to the substrate. Each crystal was relaxed beforehand in r²SCAN+rVV10 in VASP. The learned potential PET-MAD ranked its faces and endings, and with D3 chose the arrangement, and but for a ferromagnet set the film's thinning and inner displacements and each slab's far face, which DFT holds as they are. r²SCAN+rVV10 in our DFT code (PAW, 480 eV, dipole correction) relaxed up to 6 Å on each side of the interface, and the same atoms of each slab alone, for up to three pairs of endings. The values are those of the pair with the highest work of separation less what its two cuts cost in the potential. Band edges are those of the unstrained bulk crystals in HSE06, plus any spin–orbit shift from r²SCAN in VASP, lined up by the atoms' potentials in each slab's middle, and followed to the interface along any field there.", "check_against_measurements": {"summary": "The barriers were compared with published measurements on 249 pairs, whatever face was measured and with a pair's two barriers related by its measured gap, and were 0.45 eV off for electrons and 0.53 for holes (root mean square), with the largest misses on wide gaps. Their differences between two substrates under one metal beat predicting none, though for electrons only narrowly without the gaps of over 5 eV, but those between two metals on one substrate didn't: they were 0.44 eV off against 0.38, though 70% of those measured at 0.2 eV or more had the right sign. The works were compared with those of 62 pairs, mostly from liquid drops on ceramics or glass and then raised by 28% (the median by which the solid metals' calculated surface energies exceed their liquids' measured surface tensions), and were 0.76 J/m² too high on average, most of all on nitrides, SiC and diamond, and their differences were worse than predicting none (1.04 against 0.54 J/m²). The dipole is unchecked. Where two metals' barriers were calculated to differ by 0.65 eV or more, the measured difference was typically a third of that, so a ranking of metals is the calculation's, and may not hold in real contacts. The 25 electron barriers that were calculated at 0.6 eV or less, with 1.5 eV or more for holes, were 0.5 eV too low on average. About a fifth of the library was added after this comparison: most of its magnets, ordered alloys and semimetals, every crystal of over 24 atoms, and those with Pr, Nd or a noble gas. Eleven electron barriers with those metals, seven of them Cr's, were then 0.77 eV off, or 0.43 without Cr on BN, which was 2.2 eV too low. Three more were stopped unfinished.", "properties": {"electron barrier": {"bar": "missed, with an error in a change of substrate of 0.63 eV, against a bar of 0.40 and 1.31 for predicting no change", "least_change_taken_as_resolved": "0.65 eV"}, "hole barrier": {"bar": "missed, with an error in a change of substrate of 0.80 eV, against a bar of 0.40 and 1.71 for predicting no change", "least_change_taken_as_resolved": "0.8 eV"}}, "failed": {"a barrier's change between two metals on one substrate": "an error of 0.44 eV, against a bar of 0.40 and 0.38 for predicting no change", "work of separation": "an error in a change of 1.04 J/m², against a bar of 0.45 and 0.54 for predicting no change"}}, "known_limit": "Against measurements of liquid metals on crystals with a gap, this method's works of separation did worse than predicting no change. They are those of ideal, clean faces, and can be many times the measured ones, above all on diamond, SiC and nitrides. Where a line on other endings gives only their values, their warnings weren't printed. Such an ending may have a field, charge in its bands, next to no gap or rearranged atoms, as about half of those in a test of junctions did.", "warnings": ["Nothing tests whether the two crystals would react, or whether this interface could be grown. Other faces, endings or oxygen contents can give very different values."], "substrate": {"formula": "HfSiO4", "space_group": "I4_1/amd", "lattice_lengths_A": [6.557, 6.557, 5.963], "face": "(101)", "cells_in_the_ending": 1, "outer_planes_before_relaxing": "Hf, O₃ at 0.4 Å, SiO at 1.1 Å, SiO at 2.2 Å", "hse06_gap_eV": 7.29, "spin_orbit_coupling_included": true, "bare_ionisation_energy_eV": 7.26, "bare_electron_affinity_eV": -0.03}, "film": {"formula": "VRh3", "space_group": "Pm-3m", "lattice_lengths_A": [3.769, 3.769, 3.769], "face": "(110)", "cells_in_the_ending": 1, "outer_planes_before_relaxing": "VRh, Rh₂ at 1.3 Å, VRh at 2.7 Å", "bare_work_function_eV": 4.32}, "fit": "3 cells of VRh₃(110) on 2 of HfSiO₄(101), with [1-11] along [010], in 58.1 Å² and 180 atoms; the film is strained by +0.4% and −4.0% in the plane and +1.6% along its normal", "values": {"electron_barrier_eV": 3.27, "hole_barrier_eV": 4.02, "work_of_separation_J_per_m2": 2.05, "shortest_distance_across_A": 1.97, "interface_dipole_eV": 1.07}, "standard_errors": {}, "definitions": {"electron_barrier_eV": "The substrate's conduction edge less the Fermi level.", "hole_barrier_eV": "The Fermi level less the substrate's valence edge.", "work_of_separation_J_per_m2": "The energy to part the interface into two relaxed slabs, with the film still strained.", "shortest_distance_across_A": "The shortest distance between an atom of the substrate and one of the film.", "interface_dipole_eV": "How far joining raises the film's levels against the substrate's, from where a common vacuum level puts them."}, "search": ["the learned potential PET-MAD, with D3's dispersion, relaxed 32 placings of 3 pairs of endings, and has a work of separation of 2.19 J/m² for this one", "HfSiO₄ ends, before relaxing and in one cell of its face, in Hf, O₃ at 0.4 Å, SiO at 1.1 Å, SiO at 2.2 Å", "VRh₃ ends, before relaxing and in one cell of its face, in VRh, Rh₂ at 1.3 Å, VRh at 2.7 Å"], "other_endings": ["in the same DFT with VRh₃ ending in Rh₂, VRh at 1.3 Å, Rh₂ at 2.7 Å, which ranks 0.28 J/m² behind: electron barrier 3.71 eV, hole barrier 3.58 eV, dipole +0.66 eV and work of separation 1.77 J/m²", "in the same DFT with VRh₃ ending in Rh, VRh at 1.3 Å, Rh₂ at 2.7 Å, which ranks 0.37 J/m² behind: electron barrier 3.79 eV, hole barrier 3.50 eV, dipole +0.38 eV and work of separation 1.89 J/m²"], "bonding": "shortest distance across 1.97 Å (V–O, the film's atom first); contacts within 1.17 times their covalent radii and 0.7 Å of both atoms' shortest: V–O 6.9 per nm² at 1.97–2.13 Å, Rh–O 1.7 per nm² at 2.23 Å, Rh–Hf 8.6 per nm² at 2.47–3.11 Å", "structure": {"cell_A": [[-3.9, 5.271, 0.0], [-7.125, -5.271, 0.0], [0.0, 0.0, 48.0]], "symbols": "Hf O O O O Si Si O O O O Hf Hf O O O O Si Si O O O O Hf Hf O O O O Si Si O O O O Hf Hf O O O O Si Si O O O O Hf Hf O O O O Si Si O O O O Hf Hf O O O O Si Si O O O O Hf Hf O O O O Si Si O O O O Hf Hf O O O O Si Si O O O O Hf Hf O O O O Si Si O O O O Hf Hf O O O O Si Si O O O O Hf Rh Rh V Rh Rh Rh V Rh Rh Rh V Rh Rh Rh V Rh Rh Rh V Rh Rh Rh V Rh Rh Rh V Rh Rh Rh V Rh Rh Rh V Rh Rh Rh V Rh Rh Rh V Rh Rh Rh V Rh Rh Rh V Rh Rh Rh V Rh Rh Rh V Rh", "substrate_atoms": 120, "positions_from_the_learned_potential_A": [[-8.14, -1.94, 7.0], [-9.51, -0.5, 6.82], [-7.16, -3.67, 6.83], [-2.64, 2.13, 7.28], [-6.58, -0.79, 7.64], [-5.23, 0.2, 7.57], [-2.56, 2.19, 8.86], [-8.35, -2.1, 9.01], [-5.11, 0.3, 9.24], [-3.82, 2.77, 9.67], [-2.38, 0.81, 9.67], [-6.82, -0.97, 9.96], [-4.12, 1.03, 11.03], [-7.16, -2.73, 11.38], [-8.61, -0.78, 11.38], [-5.86, -0.26, 11.65], [-2.65, 2.11, 12.14], [-8.47, -2.19, 12.16], [-5.72, -0.15, 13.26], [-4.41, 0.81, 13.28], [-8.34, -2.09, 13.77], [-1.51, 0.39, 14.06], [-3.97, 3.71, 14.06], [-2.96, 1.89, 14.36], [-7.33, -1.35, 15.47], [-3.27, 0.15, 15.77], [-4.71, 2.1, 15.77], [-1.96, 2.63, 16.06], [-5.88, -0.27, 16.55], [-4.58, 0.69, 16.57], [-8.94, -2.54, 17.67], [-7.64, -1.57, 17.69], [-4.44, 0.8, 18.18], [-3.12, 3.28, 18.47], [-1.68, 1.33, 18.47], [-6.19, -0.5, 18.77], [-3.43, 1.54, 19.88], [-6.5, -2.24, 20.18], [-7.94, -0.29, 20.18], [-5.18, 0.24, 20.47], [-1.98, 2.61, 20.96], [-7.8, -1.69, 20.98], [-5.04, 0.35, 22.08], [-3.74, 1.31, 22.1], [-7.67, -1.6, 22.59], [-0.86, 0.87, 22.88], [-3.29, 4.21, 22.88], [-2.31, 2.38, 23.18], [-6.63, -0.89, 24.23], [-2.62, 0.66, 24.78], [-3.97, 2.67, 24.67], [-8.33, -2.3, 24.87], [-5.27, 0.4, 25.29], [-3.92, 1.29, 25.52], [-8.19, -2.22, 26.48], [-6.87, -1.27, 26.43], [-4.04, 1.5, 27.16], [-9.38, -1.47, 27.21], [-8.0, -3.56, 27.38], [-5.74, 0.06, 27.37], [-6.52, 3.33, 7.0], [-3.99, -0.5, 6.82], [-5.54, 1.6, 6.83], [-8.15, 2.13, 7.28], [-1.06, -0.79, 7.64], [-10.75, 0.2, 7.57], [-4.17, -3.08, 8.86], [-2.84, -2.1, 9.01], [-6.72, -4.97, 9.24], [-5.44, -2.5, 9.67], [-7.89, 0.81, 9.67], [-1.31, -0.97, 9.96], [-5.74, -4.24, 11.03], [-5.55, 2.54, 11.38], [-3.1, -0.78, 11.38], [-0.35, -0.26, 11.65], [-8.17, 2.11, 12.14], [-2.96, -2.19, 12.16], [-4.11, 5.12, 13.26], [-6.03, -4.46, 13.28], [-2.82, -2.09, 13.77], [-7.02, 0.39, 14.06], [-5.58, -1.56, 14.06], [-4.58, -3.38, 14.36], [-1.82, -1.35, 15.47], [-8.78, 0.15, 15.77], [-6.33, -3.17, 15.77], [-3.57, -2.64, 16.06], [-4.27, 5.0, 16.55], [-6.19, -4.58, 16.57], [-3.43, -2.54, 17.67], [-2.13, -1.57, 17.69], [-6.05, -4.47, 18.18], [-4.74, -1.99, 18.47], [-7.19, 1.33, 18.47], [-0.68, -0.5, 18.77], [-5.04, -3.73, 19.88], [-4.88, 3.03, 20.18], [-2.43, -0.29, 20.18], [-6.8, -5.03, 20.47], [-7.49, 2.61, 20.96], [-2.29, -1.69, 20.98], [-6.66, -4.92, 22.08], [-5.35, -3.96, 22.1], [-6.05, 3.68, 22.6], [-6.36, 0.87, 22.85], [-4.89, -1.05, 22.88], [-7.77, 2.38, 23.17], [-1.16, -0.83, 24.29], [-8.04, 0.61, 24.65], [-5.54, -2.66, 24.6], [-6.74, 3.11, 24.92], [-6.74, -4.98, 25.29], [-9.3, 1.23, 25.43], [-2.8, -1.96, 26.54], [-5.3, 4.17, 26.56], [-9.21, 1.33, 27.06], [-4.08, -1.17, 27.08], [-6.71, 1.92, 27.4], [-10.78, -0.09, 27.38], [-6.3, 0.41, 41.18], [-6.25, -2.31, 41.17], [-8.22, 1.68, 39.99], [-4.44, -0.95, 39.87], [-6.22, -2.26, 38.55], [-6.33, 0.37, 38.55], [-4.44, -0.95, 37.26], [-8.22, 1.69, 37.2], [-6.33, 0.37, 35.89], [-6.22, -2.27, 35.89], [-8.22, 1.69, 34.53], [-4.44, -0.95, 34.53], [-6.2, -2.27, 33.18], [-6.35, 0.36, 33.16], [-4.44, -0.94, 31.87], [-8.24, 1.64, 31.77], [-6.27, 0.48, 30.26], [-6.23, -2.2, 30.45], [-8.17, 1.69, 28.94], [-4.33, -1.02, 29.25], [-9.97, 0.41, 41.18], [-2.8, 2.96, 41.17], [-8.0, -3.59, 39.99], [-8.11, -0.95, 39.87], [-2.77, 3.01, 38.55], [-10.01, 0.37, 38.55], [-8.11, -0.95, 37.26], [-8.0, -3.58, 37.2], [-10.01, 0.37, 35.89], [-2.77, 3.01, 35.89], [-8.0, -3.58, 34.53], [-8.11, -0.95, 34.53], [-2.76, 3.01, 33.2], [-10.0, 0.37, 33.17], [-8.05, -0.91, 31.78], [-7.98, -3.57, 31.88], [-10.04, 0.49, 30.28], [-2.77, 3.07, 30.53], [-8.08, -3.48, 29.34], [-8.12, -0.9, 29.18], [-2.62, 0.41, 41.18], [-6.48, 2.96, 41.17], [-4.55, 1.68, 39.99], [-4.66, 4.32, 39.87], [-6.44, 3.01, 38.55], [-2.66, 0.37, 38.55], [-4.66, 4.32, 37.26], [-4.55, 1.69, 37.2], [-2.66, 0.37, 35.89], [-6.44, 3.01, 35.89], [-4.55, 1.69, 34.53], [-4.66, 4.32, 34.53], [-6.47, 2.99, 33.22], [-2.66, 0.38, 33.2], [-4.66, 4.35, 31.93], [-4.56, 1.7, 31.87], [-2.68, 0.44, 30.53], [-6.48, 3.01, 30.64], [-4.28, 1.78, 29.13], [-4.78, 4.25, 29.4]], "relaxed_positions_A": [[-8.14, -1.94, 7.0], [-9.51, -0.5, 6.82], [-7.16, -3.67, 6.83], [-2.64, 2.13, 7.28], [-6.58, -0.79, 7.64], [-5.23, 0.2, 7.57], [-2.56, 2.19, 8.86], [-8.35, -2.1, 9.01], [-5.11, 0.3, 9.24], [-3.82, 2.77, 9.67], [-2.38, 0.81, 9.67], [-6.82, -0.97, 9.96], [-4.12, 1.03, 11.03], [-7.16, -2.73, 11.38], [-8.61, -0.78, 11.38], [-5.86, -0.26, 11.65], [-2.65, 2.11, 12.14], [-8.47, -2.19, 12.16], [-5.72, -0.15, 13.26], [-4.41, 0.81, 13.28], [-8.34, -2.09, 13.77], [-1.51, 0.39, 14.06], [-3.97, 3.71, 14.06], [-2.96, 1.89, 14.36], [-7.33, -1.35, 15.47], [-3.27, 0.15, 15.77], [-4.71, 2.1, 15.77], [-1.96, 2.63, 16.06], [-5.88, -0.27, 16.55], [-4.58, 0.69, 16.57], [-8.94, -2.54, 17.67], [-7.64, -1.57, 17.69], [-4.44, 0.8, 18.18], [-3.12, 3.28, 18.47], [-1.68, 1.33, 18.47], [-6.19, -0.5, 18.77], [-3.43, 1.54, 19.88], [-6.5, -2.24, 20.18], [-7.94, -0.29, 20.18], [-5.18, 0.24, 20.47], [-1.98, 2.61, 20.96], [-7.8, -1.69, 20.98], [-5.04, 0.35, 22.08], [-3.74, 1.31, 22.1], [-7.66, -1.6, 22.59], [-0.87, 0.87, 22.86], [-3.28, 4.21, 22.87], [-2.3, 2.38, 23.2], [-6.62, -0.89, 24.25], [-2.62, 0.67, 24.76], [-3.98, 2.67, 24.66], [-8.31, -2.32, 24.86], [-5.27, 0.39, 25.29], [-3.93, 1.28, 25.51], [-8.19, -2.21, 26.48], [-6.87, -1.26, 26.41], [-4.03, 1.48, 27.17], [-9.4, -1.46, 27.15], [-7.98, -3.55, 27.39], [-5.74, 0.05, 27.4], [-6.52, 3.33, 7.0], [-3.99, -0.5, 6.82], [-5.54, 1.6, 6.83], [-8.15, 2.13, 7.28], [-1.06, -0.79, 7.64], [-10.75, 0.2, 7.57], [-4.17, -3.08, 8.86], [-2.84, -2.1, 9.01], [-6.72, -4.97, 9.24], [-5.44, -2.5, 9.67], [-7.89, 0.81, 9.67], [-1.31, -0.97, 9.96], [-5.74, -4.24, 11.03], [-5.55, 2.54, 11.38], [-3.1, -0.78, 11.38], [-0.35, -0.26, 11.65], [-8.17, 2.11, 12.14], [-2.96, -2.19, 12.16], [-4.11, 5.12, 13.26], [-6.03, -4.46, 13.28], [-2.82, -2.09, 13.77], [-7.02, 0.39, 14.06], [-5.58, -1.56, 14.06], [-4.58, -3.38, 14.36], [-1.82, -1.35, 15.47], [-8.78, 0.15, 15.77], [-6.33, -3.17, 15.77], [-3.57, -2.64, 16.06], [-4.27, 5.0, 16.55], [-6.19, -4.58, 16.57], [-3.43, -2.54, 17.67], [-2.13, -1.57, 17.69], [-6.05, -4.47, 18.18], [-4.74, -1.99, 18.47], [-7.19, 1.33, 18.47], [-0.68, -0.5, 18.77], [-5.04, -3.73, 19.88], [-4.88, 3.03, 20.18], [-2.43, -0.29, 20.18], [-6.8, -5.03, 20.47], [-7.49, 2.61, 20.96], [-2.29, -1.69, 20.98], [-6.66, -4.92, 22.08], [-5.35, -3.96, 22.1], [-6.04, 3.68, 22.6], [-6.36, 0.87, 22.84], [-4.89, -1.06, 22.87], [-7.77, 2.38, 23.19], [-1.16, -0.82, 24.3], [-8.05, 0.61, 24.62], [-5.54, -2.67, 24.6], [-6.75, 3.14, 24.89], [-6.76, -4.97, 25.28], [-9.32, 1.22, 25.42], [-2.82, -1.96, 26.52], [-5.32, 4.17, 26.56], [-9.2, 1.32, 27.05], [-4.11, -1.2, 27.09], [-6.72, 1.89, 27.3], [-10.79, -0.1, 27.41], [-6.26, 0.4, 41.22], [-6.21, -2.31, 41.22], [-8.19, 1.68, 40.04], [-4.4, -0.95, 39.92], [-6.18, -2.27, 38.6], [-6.3, 0.36, 38.6], [-4.4, -0.96, 37.31], [-8.19, 1.68, 37.25], [-6.29, 0.36, 35.94], [-6.18, -2.27, 35.94], [-8.19, 1.68, 34.58], [-4.4, -0.95, 34.58], [-6.17, -2.27, 33.23], [-6.31, 0.37, 33.23], [-4.4, -0.94, 31.86], [-8.2, 1.61, 31.78], [-6.21, 0.56, 30.18], [-6.23, -2.16, 30.5], [-8.15, 1.68, 28.86], [-4.3, -1.03, 29.3], [-9.93, 0.4, 41.22], [-2.76, 2.96, 41.22], [-7.96, -3.59, 40.04], [-8.07, -0.95, 39.92], [-2.73, 3.0, 38.6], [-9.97, 0.36, 38.6], [-8.07, -0.96, 37.31], [-7.96, -3.59, 37.25], [-9.97, 0.36, 35.94], [-2.73, 3.0, 35.94], [-7.96, -3.59, 34.58], [-8.07, -0.95, 34.58], [-2.73, 3.01, 33.25], [-9.95, 0.38, 33.25], [-8.0, -0.89, 31.8], [-7.94, -3.59, 31.91], [-10.04, 0.52, 30.26], [-2.74, 3.1, 30.56], [-8.03, -3.45, 29.36], [-8.1, -0.86, 29.22], [-2.58, 0.4, 41.22], [-6.44, 2.96, 41.22], [-4.51, 1.68, 40.04], [-4.62, 4.32, 39.92], [-6.4, 3.0, 38.6], [-2.62, 0.36, 38.6], [-4.62, 4.32, 37.31], [-4.51, 1.68, 37.25], [-2.62, 0.36, 35.94], [-6.41, 3.0, 35.94], [-4.51, 1.68, 34.58], [-4.62, 4.32, 34.58], [-6.44, 2.98, 33.28], [-2.62, 0.37, 33.24], [-4.61, 4.35, 31.97], [-4.53, 1.69, 31.92], [-2.66, 0.48, 30.5], [-6.44, 3.04, 30.71], [-4.17, 1.74, 29.12], [-4.76, 4.24, 29.42]], "largest_force_eV_per_A": 0.02}, "run_times": ["structure search with the learned potential PET-MAD and D3 (180 atoms): 463 s on 16 vCPUs (AMD EPYC).", "r²SCAN+rVV10 potentials and edges of a bulk crystal in our DFT code (12 atoms): 7 s on 16 vCPUs (AMD EPYC).", "HSE06 band edges of a bulk crystal in our DFT code (12 atoms): 29 s on 16 vCPUs (Intel Xeon).", "r²SCAN+rVV10 relaxation of a slab in our DFT code, 7 runs (60 to 180 atoms): 52 to 1,346 s each on 16 vCPUs (AMD EPYC).", "r²SCAN+rVV10 single point of a slab in our DFT code, 3 runs (180 atoms): 263 to 626 s each on 60 vCPUs (AMD EPYC).", "r²SCAN+rVV10 single point of a slab in our DFT code, 4 runs (60 to 120 atoms): 76 to 235 s each on 16 vCPUs (AMD EPYC)."]}